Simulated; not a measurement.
{"formula": "Cs3Al2Bi3", "space_group": "P2_1/m", "property": "band gap", "method": {"name": "HSE06, without phonons or spin–orbit coupling, but for the values that name the coupling", "program": "dft", "known_error": "In our tests on 56 compounds of Tl, Pb or Bi, HSE06 without spin–orbit coupling missed the measured gap by 0.5 eV on average, and was usually too wide."}, "notes": ["The change that spin–orbit coupling makes to the gap is from HSE06 made self-consistent with it.", "The gap with the coupling is the one to compare with measurement.", "In our tests on 16 gaps under 4 eV, HSE06 with the coupling was 0.2 eV narrower than measured on average, and it can be 1 eV narrower in an ionic crystal.", "Coordinates of k are in the reciprocal axes of the conventional cell.", "The remaining notes are on the crystal's structure and ground state.", "The ground state's two gaps alone don't show whether spin–orbit coupling has inverted the bands."], "caution": "Some of these results are doubtful; see the notes after them.", "structure": {"cell": {"a": 8.665, "b": 6.495, "c": 11.852, "beta": 109.6}, "sites": [["Cs", "2e", 0.0384, 0.25, 0.146], ["Cs", "2e", 0.3496, 0.25, 0.9393], ["Cs", "2e", 0.9579, 0.25, 0.5964], ["Al", "4f", 0.4863, 0.0013, 0.3461], ["Bi", "2e", 0.3106, 0.25, 0.4631], ["Bi", "2e", 0.6845, 0.25, 0.2655], ["Bi", "2e", 0.7245, 0.25, 0.8275]], "relaxed_in": "r²SCAN+rVV10", "starting_structure": "a guess, made by putting other elements into another crystal's structure, and relaxing or resizing it with learned potentials"}, "values": {"band_gap_eV": 1.06, "gap_type": "direct", "valence_top_at": "zone-boundary point k = (0.5, 0, 0)", "conduction_bottom_at": "zone-boundary point k = (0.5, 0, 0)", "least_direct_gap_eV": 1.06, "band_gap_with_spin_orbit_eV": 0.58, "gap_type_with_spin_orbit": "indirect, but nearly direct", "least_direct_gap_with_spin_orbit_eV": 0.61}, "ground_state": {"method": "r²SCAN+rVV10", "program": "dft", "energy_above_hull_meV_per_atom": 0, "band_gap_eV": 0.83, "band_gap_with_spin_orbit_eV": 0.45, "magnetic_order": "none"}, "notes_on_the_results": {"notes": ["The valence bands are as high at a point near k = (0.27, 0, 0), to within 0.01 eV.", "In so narrow a gap the coupling may have inverted the bands, which this calculation doesn't check."]}, "run_times": {"this_property": ["HSE06 single point with band energies, 2 runs (16 atoms): 39 s (18 k-points, bands at 11 k-points) and 97 s (24 k-points, bands at 9 k-points) on 32 vCPUs (Intel Xeon).", "HSE06 single point with band energies (16 atoms, 9 k-points, bands at 12 k-points): 61 s on 16 vCPUs (Intel Xeon).", "HSE06+SOC single point with band energies (16 atoms, 18 k-points, bands at 2 k-points): 2.6 min on 32 vCPUs (Intel Xeon).", "Together these used 2.8 vCPU-hours."]}}